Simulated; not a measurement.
{"formula": "Ra3ThS7", "space_group": "Imm2", "property": "Bader charges", "method": {"name": "r²SCAN+rVV10, with Bader's analysis of the density", "program": "our DFT code", "known_error": "In our tests on over 100 crystals, our DFT code's and VASP's mean charges of an element differed by 0.01 e in the median, and by about 0.3 e at most, in perchlorates, where our DFT code's match a calculation with all the electrons."}, "notes": ["Sites are numbered by element in the order of the structure's list, and are given only where an element's atoms differ by 0.05 e or more.", "A Bader charge is not an oxidation state: in a salt it's usually smaller, and in an alloy it also counts how the atoms share the space.", "Our own script averages the atoms' charges, and gives any maximum of the density on a bond between two like atoms of a non-metal or metalloid to those atoms.", "The values leave out spin–orbit coupling.", "The remaining notes are on the crystal's structure and ground state.", "Nearly all the compounds of Ra from which the hull is built are copies of like elements' compounds, so a missing competing phase is likelier than usual.", "The gap in r²SCAN+rVV10 is typically 20 to 30% too narrow, by our tests."], "structure": {"cell": {"a": 5.674, "b": 12.329, "c": 9.359}, "sites": [["Ra", "2a", 0, 0, 0], ["Ra", "4d", 0, 0.2583, 0.2984], ["Th", "2b", 0, 0.5, 0.9158], ["S", "2a", 0, 0, 0.3581], ["S", "4c", 0.315, 0, 0.703], ["S", "4d", 0, 0.2723, 0.955], ["S", "4d", 0, 0.4146, 0.6227]], "relaxed_in": "r²SCAN+rVV10", "starting_structure": "a guess, made by putting other elements into another crystal's structure, with its cell estimated from like compounds, by learned potentials and a fit to DFT's volumes"}, "values": {"mean_charges_e": {"Ra": 1.51, "Th": 2.36, "S": -0.99}, "charges_of_unlike_sites_e": {"S1": -1.33, "S2": -0.7, "S3": -1.37, "S4": -0.72}, "mean_basin_volumes_Å3": {"Ra": 30.4, "Th": 20.2, "S": 30.4}}, "ground_state": {"method": "r²SCAN+rVV10", "program": "our DFT code", "energy_above_hull_meV_per_atom": 10, "magnetic_order": "none"}, "run_times": {"this_property": ["Our DFT code, r²SCAN+rVV10 single point with Bader charges (11 atoms, 135 k-points): 55 s on 4 vCPUs (Intel Xeon)."]}}